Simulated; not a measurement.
{"material": "R3c BaB₂O₄(11-20) on P-3m1 SrZn₂As₂(0001)", "family": "junctions of semiconductors and insulators", "design": {"substrate": "SrZn2As2", "film": "BaB2O4", "fit": 1}, "method": "One abrupt interface between two stoichiometric slabs in vacuum, at 0 K, with the film strained to the substrate. Indices are on the axes of each space group's standard setting. Each crystal was relaxed beforehand in r²SCAN+rVV10 in VASP. The learned potential PET-MAD ranked its faces and endings, and with D3 chose the arrangement, and but for magnetic metals and some other magnets set the film's thinning and inner displacements and each slab's far face, which DFT holds as they are. r²SCAN+rVV10 in our DFT code (PAW, 480 eV, dipole correction) relaxed up to 6 Å on each side of the interface, and the same atoms of each slab alone, for up to three pairs of endings. The values are those of the pair with the highest work of separation less the cost of its two cuts, which is the potential's less what the bare slabs gain in DFT. Band edges are those of the unstrained bulk crystals in HSE06, plus any spin–orbit shift from r²SCAN in VASP, lined up by the atoms' potentials in each slab's middle, and followed to the interface along any field there.", "check_against_measurements": {"summary": "The valence offsets were compared with published measurements on 103 pairs, whatever face was measured, and the conduction offsets on 40, many of them derived from measured gaps. They were 0.91 and 0.93 eV off (root mean square). Half of the valence offsets were within 0.38 eV, but 19 missed by over 1 eV, and the worst by 3.9 eV. Sorted afterwards, those with a face that is said to be made neutral by a partly filled plane, or with a warning of a field, did no better than predicting no change, and those with a gap of over 6 eV were about 1.2 eV off. The work and the dipole are unchecked. About a fifth of the library was added after this comparison: most of its magnets, ordered alloys and semimetals, every crystal of over 24 atoms, and those with Pr, Nd or a noble gas.", "properties": {"valence offset": {"bar": "missed, with a mean error in a change of 0.92 eV, against a bar of 0.35 and 1.76 for predicting no change", "least_change_taken_as_resolved": "0.95 eV"}, "conduction offset": {"bar": "missed, with a mean error in a change of 0.70 eV, against a bar of 0.35 and 1.42 for predicting no change", "least_change_taken_as_resolved": "0.95 eV"}}}, "warnings": ["Only those faces of BaB₂O₄ that have small cells were tried, so it may have one of lower energy.", "Nothing tests how far the two crystals would react in time, or whether this interface could be grown. Other faces, endings or oxygen contents can give very different values."], "caution": "Some of these results are doubtful; see the notes after them.", "substrate": {"formula": "SrZn2As2", "space_group": "P-3m1", "lattice_lengths_A": [4.202, 4.202, 7.247], "face": "(0001)", "cells_in_the_ending": 1, "outer_planes_before_relaxing": "Zn, As at 0.7 Å, Sr at 2.7 Å", "on_the_relaxed_bare_face": "each element's outermost atom lies at a depth of 0.0 Å for Zn, 0.4 Å for As and 2.5 Å for Sr", "hse06_gap_eV": 1.09, "r2scan_rvv10_gap_without_spin_orbit_coupling_eV": 0.73, "spin_orbit_coupling_included": true, "bare_ionisation_energy_eV": 4.72, "bare_electron_affinity_eV": 3.63}, "film": {"formula": "BaB2O4", "space_group": "R3c", "lattice_lengths_A": [12.534, 12.534, 12.445], "face": "(11-20)", "cells_in_the_ending": 1, "outer_planes_before_relaxing": "O₂, Ba₂O at 0.5 Å, BaO at 0.9 Å, B₂O₂ at 1.3 Å", "on_the_relaxed_bare_face": "each element's outermost atom lies at a depth of 0.0 Å for O, 0.5 Å for Ba and 1.2 Å for B", "note": "The lattice lengths are the unstrained crystal's, and the bare levels the strained film's.", "hse06_gap_eV": 6.72, "r2scan_rvv10_gap_without_spin_orbit_coupling_eV": 5.47, "spin_orbit_coupling_included": true, "bare_ionisation_energy_eV": 6.66, "bare_electron_affinity_eV": -0.07}, "fit": "1 cell of BaB₂O₄(11-20) on 6 of SrZn₂As₂(0001), with [1-10-1] along [11-20], in 91.8 Å² and 246 atoms; the film is strained by +1.3% and +0.6% in the plane and −0.5% along its normal", "values": {"valence_offset_eV": -3.53, "conduction_offset_eV": 2.11, "work_of_separation_J_per_m2": 0.76, "shortest_distance_across_A": 1.94, "interface_dipole_eV": -1.59, "alignment": "straddling (type I), with the lower conduction edge in SrZn₂As₂ and the higher valence edge in SrZn₂As₂"}, "standard_errors": {}, "definitions": {"valence_offset_eV": "The film's valence edge less the substrate's.", "conduction_offset_eV": "The film's conduction edge less the substrate's.", "work_of_separation_J_per_m2": "The energy to part the interface into two relaxed slabs, with the film still strained.", "shortest_distance_across_A": "The shortest distance between an atom of the substrate and one of the film.", "interface_dipole_eV": "How far joining raises the film's levels against the substrate's, from where a common vacuum level puts them."}, "search": ["the learned potential PET-MAD, with D3's dispersion, relaxed 32 placings, and has a work of separation of 0.81 J/m² for this one", "SrZn₂As₂ ends, before relaxing and in one cell of its face, in Zn, As at 0.7 Å, Sr at 2.7 Å", "BaB₂O₄ ends, before relaxing and in one cell of its face, in O₂, Ba₂O at 0.5 Å, BaO at 0.9 Å, B₂O₂ at 1.3 Å"], "other_endings": [], "bonding": "shortest distance across 1.94 Å (O–Zn, the film's atom first); contacts within 1.17 times their covalent radii and 0.7 Å of both atoms' shortest: O–Zn 3.3 per nm² at 1.94–2.06 Å, Ba–Zn 6.5 per nm² at 3.51–3.83 Å, Ba–As 5.4 per nm² at 3.57–3.88 Å", "structure": {"cell_A": [[-8.404, 0.0, 0.0], [2.101, -10.918, 0.0], [0.0, 0.0, 60.48]], "symbols": "Zn As Sr As Zn Zn As Sr As Zn Zn As Sr As Zn Zn As Sr As Zn Zn As Sr As Zn Zn As Sr As Zn Zn As Sr As Zn Zn As Sr As Zn Zn As Sr As Zn Zn As Sr As Zn Zn As Sr As Zn Zn As Sr As Zn Zn As Sr As Zn Zn As Sr As Zn Zn As Sr As Zn Zn As Sr As Zn Zn As Sr As Zn Zn As Sr As Zn Zn As Sr As Zn Zn As Sr As Zn Zn As Sr As Zn Zn As Sr As Zn Zn As Sr As Zn Zn As Sr As Zn O O Ba Ba O O Ba B B O O B O O B O B O O B O O B O O B O B O O B O O B B Ba O O Ba Ba O O O O Ba Ba O O Ba B B O O B O O B O B O O B O O B O O B O B O O B O O B B Ba O O Ba Ba O O O O Ba Ba O O Ba B B O O B O O B O B O O B O O B O O B O B O O B O O B B Ba O O Ba Ba O O", "substrate_atoms": 120, "positions_from_the_learned_potential_A": [[-2.1, -6.06, 7.09], [-4.21, -4.85, 7.43], [-4.2, -7.27, 9.54], [-2.1, -6.07, 11.51], [-4.2, -4.85, 12.23], [-2.1, -6.07, 14.1], [-4.2, -4.85, 14.82], [-4.2, -7.28, 16.79], [-2.1, -6.07, 18.76], [-4.2, -4.85, 19.48], [-2.1, -6.07, 21.35], [-4.2, -4.85, 22.07], [-4.2, -7.28, 24.04], [-2.1, -6.07, 26.0], [-4.2, -4.85, 26.72], [-2.1, -6.07, 28.59], [-4.21, -4.84, 29.31], [-4.2, -7.27, 31.24], [-2.16, -6.05, 33.29], [-4.25, -4.85, 33.57], [-4.2, -2.43, 7.09], [-6.31, -1.21, 7.43], [-6.3, -3.64, 9.54], [-4.2, -2.43, 11.51], [-6.3, -1.21, 12.23], [-4.2, -2.43, 14.1], [-6.3, -1.21, 14.82], [-6.3, -3.64, 16.79], [-4.2, -2.43, 18.76], [-6.3, -1.21, 19.48], [-4.2, -2.43, 21.35], [-6.3, -1.21, 22.07], [-6.3, -3.64, 24.04], [-4.2, -2.43, 26.0], [-6.3, -1.21, 26.72], [-4.2, -2.43, 28.59], [-6.29, -1.23, 29.29], [-6.36, -3.62, 31.34], [-4.18, -2.42, 33.32], [-6.25, -1.19, 34.07], [-6.3, -6.06, 7.09], [-0.0, -4.85, 7.43], [0.0, -7.27, 9.54], [-6.3, -6.07, 11.51], [0.0, -4.85, 12.23], [-6.3, -6.07, 14.1], [0.0, -4.85, 14.82], [0.0, -7.28, 16.79], [-6.3, -6.07, 18.76], [0.0, -4.85, 19.48], [-6.3, -6.07, 21.35], [0.0, -4.85, 22.07], [0.0, -7.28, 24.04], [-6.3, -6.07, 26.0], [0.0, -4.85, 26.72], [-6.3, -6.07, 28.59], [0.01, -4.85, 29.3], [-0.05, -7.24, 31.3], [-6.38, -6.06, 33.42], [-0.08, -4.99, 34.34], [-0.0, -2.43, 7.09], [-2.1, -1.21, 7.43], [-2.1, -3.64, 9.54], [0.0, -2.43, 11.51], [-2.1, -1.21, 12.23], [0.0, -2.43, 14.1], [-2.1, -1.21, 14.82], [-2.1, -3.64, 16.79], [0.0, -2.43, 18.76], [-2.1, -1.21, 19.48], [0.0, -2.43, 21.35], [-2.1, -1.21, 22.07], [-2.1, -3.64, 24.04], [0.0, -2.43, 26.0], [-2.1, -1.21, 26.72], [0.0, -2.43, 28.59], [-2.11, -1.22, 29.3], [-2.06, -3.66, 31.28], [0.02, -2.49, 33.45], [-2.04, -1.24, 33.55], [-0.0, -9.7, 7.09], [-2.1, -8.49, 7.43], [-2.1, -10.91, 9.54], [0.0, -9.7, 11.51], [-2.1, -8.49, 12.23], [0.0, -9.7, 14.1], [-2.1, -8.49, 14.82], [-4.2, -0.0, 16.79], [0.0, -9.7, 18.76], [-2.1, -8.49, 19.48], [0.0, -9.7, 21.35], [-2.1, -8.49, 22.07], [-4.2, -0.0, 24.04], [0.0, -9.7, 26.0], [-2.1, -8.49, 26.72], [0.0, -9.7, 28.59], [-2.1, -8.49, 29.29], [-2.13, -10.91, 31.28], [0.04, -9.74, 33.25], [-2.04, -8.52, 33.86], [-4.2, -9.7, 7.09], [-6.31, -8.49, 7.43], [-6.3, -10.91, 9.54], [-4.2, -9.7, 11.51], [-6.3, -8.49, 12.23], [-4.2, -9.7, 14.1], [-6.3, -8.49, 14.82], [0.0, 0.0, 16.79], [-4.2, -9.7, 18.76], [-6.3, -8.49, 19.48], [-4.2, -9.7, 21.35], [-6.3, -8.49, 22.07], [0.0, 0.0, 24.04], [-4.2, -9.7, 26.0], [-6.3, -8.49, 26.72], [-4.2, -9.7, 28.59], [-6.32, -8.49, 29.31], [-8.35, -0.05, 31.26], [-4.21, -9.68, 33.23], [-6.3, -8.5, 33.5], [-6.96, -3.23, 53.39], [-0.73, -5.51, 53.03], [-0.66, -1.88, 52.93], [-5.72, -8.8, 52.66], [-6.86, -0.21, 52.7], [-3.29, -7.9, 52.33], [-3.19, -5.22, 52.38], [-6.78, -3.63, 52.18], [-0.32, -6.0, 51.9], [-1.24, -9.19, 52.14], [-4.74, -1.23, 52.09], [-5.99, -0.68, 51.82], [0.82, -6.81, 51.66], [0.76, -10.49, 51.85], [-2.39, -8.59, 51.64], [-5.68, -4.35, 51.67], [-0.35, -9.94, 51.37], [-2.88, -2.62, 51.46], [-7.73, -3.25, 51.16], [-3.97, -1.92, 51.16], [-1.13, -5.76, 50.73], [-6.34, -0.62, 50.44], [1.14, -7.36, 50.41], [-2.57, -8.74, 50.24], [-6.2, -8.14, 50.24], [-5.48, -4.64, 50.31], [-0.62, -10.05, 49.98], [-7.61, -3.51, 49.81], [-4.35, -5.2, 49.92], [-4.43, -1.88, 49.8], [-0.91, -6.31, 49.47], [0.25, -7.1, 49.36], [-6.51, -4.3, 49.42], [-5.6, -1.21, 49.4], [-1.67, -9.36, 49.36], [-0.24, -0.15, 49.01], [-0.04, -3.02, 48.9], [-1.69, -6.11, 48.44], [-2.58, -3.56, 48.55], [-4.19, -7.47, 48.49], [-6.05, -1.13, 48.15], [-1.85, -9.26, 48.05], [-6.05, -9.26, 47.23], [-1.84, -1.14, 47.13], [0.01, -7.59, 46.78], [-6.76, -3.67, 46.73], [-5.72, -6.18, 46.63], [-4.24, -3.03, 46.32], [-4.38, -0.2, 46.27], [-5.86, -9.47, 45.94], [-1.41, -1.31, 45.89], [-2.31, -4.29, 45.87], [-3.75, -7.2, 45.81], [-4.98, -6.53, 45.6], [-0.22, -1.97, 45.57], [-0.22, -5.35, 45.44], [-3.44, -3.59, 45.44], [-4.75, -10.14, 45.41], [-1.34, -4.8, 45.01], [-1.85, -8.4, 45.01], [1.63, -8.98, 44.99], [-2.94, -7.7, 44.79], [-2.16, -0.84, 44.79], [-5.31, -6.3, 44.26], [0.21, -2.25, 44.25], [-3.63, -3.51, 44.05], [-7.1, -2.94, 44.04], [-4.49, -10.26, 44.03], [-1.6, -4.68, 43.63], [-6.59, -9.05, 43.61], [-3.37, -10.81, 43.61], [-3.37, -7.43, 43.47], [-1.83, -1.07, 43.44], [-0.6, -1.75, 43.23], [-5.46, -9.75, 43.17], [-4.56, -6.77, 43.15], [-2.71, -4.01, 43.11], [0.87, -5.66, 42.77], [1.01, -8.49, 42.72], [-2.57, -0.71, 42.41], [-1.51, -9.13, 42.32], [-5.24, -2.13, 42.26], [-5.0, -6.59, 41.92], [-2.9, -3.8, 41.82], [-7.1, -3.8, 40.99], [-0.79, -6.59, 40.89], [-1.06, -2.02, 40.54], [-5.75, -9.12, 40.58], [-6.93, -0.69, 40.5], [-3.25, -8.46, 40.26], [-3.36, -5.62, 40.07], [-6.92, -3.93, 39.69], [-0.3, -6.69, 39.66], [-1.39, -9.77, 39.6], [-4.96, -1.7, 39.66], [-6.13, -0.92, 39.49], [0.84, -7.47, 39.37], [0.73, -10.71, 39.02], [-2.47, -8.92, 39.31], [-5.85, -4.59, 39.07], [-0.37, -10.08, 38.69], [-3.01, -2.8, 38.84], [0.54, -3.36, 38.83], [-4.06, -2.03, 38.65], [-0.86, -6.04, 38.52], [-6.34, -0.45, 38.19], [1.44, -7.55, 38.1], [-2.62, -8.55, 37.98], [-5.93, -8.37, 37.88], [-5.6, -4.43, 37.68], [-0.58, -9.63, 37.36], [-7.66, -3.1, 37.47], [-4.49, -4.99, 37.18], [-4.36, -1.51, 37.36], [-0.22, -5.99, 37.25], [0.94, -6.74, 37.09], [-6.49, -3.66, 36.93], [-5.57, -0.87, 37.09], [-1.7, -8.9, 36.97], [1.94, -10.75, 36.57], [-0.14, -2.35, 36.84], [-0.69, -5.25, 36.25], [-2.49, -3.38, 36.33], [-4.32, -7.29, 36.14], [-6.06, -0.59, 35.9], [-1.97, -8.44, 35.77]], "relaxed_positions_A": [[-2.1, -6.06, 7.09], [-4.21, -4.85, 7.43], [-4.2, -7.27, 9.54], [-2.1, -6.07, 11.51], [-4.2, -4.85, 12.23], [-2.1, -6.07, 14.1], [-4.2, -4.85, 14.82], [-4.2, -7.28, 16.79], [-2.1, -6.07, 18.76], [-4.2, -4.85, 19.48], [-2.1, -6.07, 21.35], [-4.2, -4.85, 22.07], [-4.2, -7.28, 24.04], [-2.1, -6.07, 26.0], [-4.2, -4.85, 26.72], [-2.1, -6.07, 28.59], [-4.21, -4.84, 29.31], [-4.19, -7.27, 31.23], [-2.16, -6.04, 33.31], [-4.26, -4.84, 33.56], [-4.2, -2.43, 7.09], [-6.31, -1.21, 7.43], [-6.3, -3.64, 9.54], [-4.2, -2.43, 11.51], [-6.3, -1.21, 12.23], [-4.2, -2.43, 14.1], [-6.3, -1.21, 14.82], [-6.3, -3.64, 16.79], [-4.2, -2.43, 18.76], [-6.3, -1.21, 19.48], [-4.2, -2.43, 21.35], [-6.3, -1.21, 22.07], [-6.3, -3.64, 24.04], [-4.2, -2.43, 26.0], [-6.3, -1.21, 26.72], [-4.2, -2.43, 28.59], [-6.29, -1.22, 29.3], [-6.36, -3.61, 31.33], [-4.19, -2.41, 33.34], [-6.24, -1.17, 34.07], [-6.3, -6.06, 7.09], [-0.0, -4.85, 7.43], [0.0, -7.27, 9.54], [-6.3, -6.07, 11.51], [0.0, -4.85, 12.23], [-6.3, -6.07, 14.1], [0.0, -4.85, 14.82], [0.0, -7.28, 16.79], [-6.3, -6.07, 18.76], [0.0, -4.85, 19.48], [-6.3, -6.07, 21.35], [0.0, -4.85, 22.07], [0.0, -7.28, 24.04], [-6.3, -6.07, 26.0], [0.0, -4.85, 26.72], [-6.3, -6.07, 28.59], [0.01, -4.85, 29.3], [-0.04, -7.24, 31.29], [-6.38, -6.05, 33.44], [-0.08, -4.97, 34.33], [-0.0, -2.43, 7.09], [-2.1, -1.21, 7.43], [-2.1, -3.64, 9.54], [0.0, -2.43, 11.51], [-2.1, -1.21, 12.23], [0.0, -2.43, 14.1], [-2.1, -1.21, 14.82], [-2.1, -3.64, 16.79], [0.0, -2.43, 18.76], [-2.1, -1.21, 19.48], [0.0, -2.43, 21.35], [-2.1, -1.21, 22.07], [-2.1, -3.64, 24.04], [0.0, -2.43, 26.0], [-2.1, -1.21, 26.72], [0.0, -2.43, 28.59], [-2.1, -1.21, 29.31], [-2.06, -3.65, 31.27], [0.03, -2.47, 33.5], [-2.04, -1.23, 33.54], [-0.0, -9.7, 7.09], [-2.1, -8.49, 7.43], [-2.1, -10.91, 9.54], [0.0, -9.7, 11.51], [-2.1, -8.49, 12.23], [0.0, -9.7, 14.1], [-2.1, -8.49, 14.82], [-4.2, 0.0, 16.79], [0.0, -9.7, 18.76], [-2.1, -8.49, 19.48], [0.0, -9.7, 21.35], [-2.1, -8.49, 22.07], [-4.2, 0.0, 24.04], [0.0, -9.7, 26.0], [-2.1, -8.49, 26.72], [0.0, -9.7, 28.59], [-2.1, -8.49, 29.3], [-2.13, -10.9, 31.28], [0.05, -9.74, 33.27], [-2.02, -8.52, 33.85], [-4.2, -9.7, 7.09], [-6.31, -8.49, 7.43], [-6.3, -10.91, 9.54], [-4.2, -9.7, 11.51], [-6.3, -8.49, 12.23], [-4.2, -9.7, 14.1], [-6.3, -8.49, 14.82], [0.0, 0.0, 16.79], [-4.2, -9.7, 18.76], [-6.3, -8.49, 19.48], [-4.2, -9.7, 21.35], [-6.3, -8.49, 22.07], [0.0, 0.0, 24.04], [-4.2, -9.7, 26.0], [-6.3, -8.49, 26.72], [-4.2, -9.7, 28.59], [-6.31, -8.49, 29.31], [-8.35, -0.04, 31.25], [-4.21, -9.66, 33.27], [-6.31, -8.48, 33.51], [-6.97, -3.27, 53.39], [-0.74, -5.55, 53.03], [-0.67, -1.92, 52.93], [-5.74, -8.84, 52.66], [-6.88, -0.25, 52.7], [-3.3, -7.94, 52.33], [-3.21, -5.26, 52.38], [-6.79, -3.67, 52.18], [-0.33, -6.04, 51.9], [-1.25, -9.23, 52.14], [-4.75, -1.27, 52.09], [-6.01, -0.72, 51.82], [0.81, -6.85, 51.66], [0.74, -10.53, 51.85], [-2.4, -8.63, 51.64], [-5.69, -4.39, 51.67], [-0.37, -9.98, 51.37], [-2.89, -2.66, 51.46], [-7.74, -3.29, 51.16], [-3.99, -1.97, 51.16], [-1.14, -5.8, 50.73], [-6.36, -0.66, 50.44], [1.12, -7.41, 50.41], [-2.59, -8.78, 50.24], [-6.21, -8.18, 50.24], [-5.5, -4.68, 50.31], [-0.63, -10.09, 49.98], [-7.63, -3.55, 49.81], [-4.36, -5.24, 49.92], [-4.45, -1.93, 49.8], [-0.92, -6.35, 49.47], [0.24, -7.14, 49.36], [-6.52, -4.34, 49.42], [-5.62, -1.25, 49.4], [-1.69, -9.4, 49.36], [-0.26, -0.19, 49.01], [-0.05, -3.06, 48.9], [-1.71, -6.15, 48.44], [-2.6, -3.6, 48.55], [-4.21, -7.51, 48.49], [-6.06, -1.17, 48.15], [-1.86, -9.3, 48.05], [-6.06, -9.3, 47.23], [-1.85, -1.18, 47.13], [-0.0, -7.63, 46.78], [-6.78, -3.71, 46.73], [-5.73, -6.22, 46.63], [-4.26, -3.07, 46.32], [-4.4, -0.24, 46.27], [-5.87, -9.51, 45.94], [-1.42, -1.35, 45.89], [-2.32, -4.33, 45.87], [-3.77, -7.24, 45.81], [-4.99, -6.57, 45.6], [-0.23, -2.01, 45.57], [-0.23, -5.39, 45.44], [-3.46, -3.63, 45.44], [-4.76, -10.18, 45.41], [-1.35, -4.84, 45.01], [-1.86, -8.44, 45.01], [1.61, -9.02, 44.99], [-2.96, -7.74, 44.79], [-2.17, -0.89, 44.79], [-5.33, -6.35, 44.26], [0.19, -2.29, 44.25], [-3.64, -3.56, 44.05], [-7.12, -2.98, 44.04], [-4.5, -10.3, 44.03], [-1.61, -4.72, 43.63], [-6.61, -9.09, 43.61], [-3.38, -10.85, 43.61], [-3.38, -7.47, 43.47], [-1.84, -1.11, 43.44], [-0.62, -1.79, 43.23], [-5.47, -9.79, 43.17], [-4.58, -6.81, 43.15], [-2.72, -4.05, 43.1], [0.85, -5.7, 42.77], [1.0, -8.53, 42.72], [-2.58, -0.75, 42.41], [-1.53, -9.17, 42.31], [-5.25, -2.17, 42.26], [-5.01, -6.63, 41.92], [-2.91, -3.84, 41.82], [-7.11, -3.84, 40.99], [-0.8, -6.64, 40.89], [-1.05, -2.06, 40.52], [-5.76, -9.15, 40.55], [-6.95, -0.73, 40.51], [-3.25, -8.5, 40.25], [-3.37, -5.65, 40.03], [-6.95, -3.99, 39.69], [-0.3, -6.72, 39.66], [-1.38, -9.8, 39.6], [-4.97, -1.73, 39.67], [-6.13, -0.95, 39.5], [0.85, -7.47, 39.37], [0.76, -10.72, 39.03], [-2.47, -8.97, 39.3], [-5.86, -4.63, 39.07], [-0.35, -10.09, 38.69], [-3.01, -2.82, 38.85], [0.5, -3.46, 38.83], [-4.06, -2.04, 38.66], [-0.89, -6.09, 38.52], [-6.34, -0.46, 38.21], [1.46, -7.53, 38.1], [-2.62, -8.6, 37.97], [-5.91, -8.34, 37.89], [-5.59, -4.44, 37.69], [-0.54, -9.63, 37.37], [-7.66, -3.13, 37.48], [-4.47, -5.0, 37.2], [-4.34, -1.5, 37.38], [-0.23, -5.99, 37.26], [0.95, -6.71, 37.11], [-6.46, -3.64, 36.96], [-5.55, -0.86, 37.11], [-1.67, -8.9, 36.97], [1.96, -10.74, 36.56], [-0.12, -2.33, 36.88], [-0.7, -5.23, 36.28], [-2.48, -3.36, 36.32], [-4.27, -7.29, 36.11], [-6.03, -0.55, 35.92], [-1.91, -8.4, 35.78]], "largest_force_eV_per_A": 0.056}, "notes_on_the_results": {"warnings": ["The joined cell has rearranged, moving an atom of O in BaB₂O₄ by 1.3 Å, and another search could end elsewhere."]}, "run_times": ["structure search with the learned potential PET-MAD and D3 (246 atoms): 1,027 s on 16 vCPUs (AMD EPYC).", "r²SCAN+rVV10 potentials and edges of a bulk crystal in our DFT code, 2 runs (5 to 42 atoms): 5 to 18 s each on 16 vCPUs (AMD EPYC).", "HSE06 band edges of a bulk crystal in our DFT code (5 atoms): 7 s on 16 vCPUs (AMD EPYC).", "HSE06 band edges of a bulk crystal in our DFT code (42 atoms): 25 s on 60 vCPUs (AMD EPYC).", "r²SCAN+rVV10 relaxation of a slab in our DFT code, 3 runs (120 to 246 atoms): 92 to 1,476 s each on 16 vCPUs (AMD EPYC).", "r²SCAN+rVV10 single point of a slab in our DFT code, 3 runs (120 to 246 atoms): 52 to 1,122 s each on 16 vCPUs (AMD EPYC, Intel Xeon)."]}